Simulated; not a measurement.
{"material": "P-3m1 SrZn₂P₂(0001) on C2/c Y₂SiO₅(10-1)", "family": "junctions of semiconductors and insulators", "design": {"substrate": "Y2SiO5", "film": "SrZn2P2", "fit": 1}, "method": "One abrupt interface between two stoichiometric slabs in vacuum, at 0 K, with the film strained to the substrate. Indices are on the axes of each space group's standard setting. Each crystal was relaxed beforehand in r²SCAN+rVV10 in VASP. The learned potential PET-MAD ranked its faces and endings, and with D3 chose the arrangement, and but for magnetic metals and some other magnets set the film's thinning and inner displacements and each slab's far face, which DFT holds as they are. r²SCAN+rVV10 in our DFT code (PAW, 480 eV, dipole correction) relaxed up to 6 Å on each side of the interface, and the same atoms of each slab alone, for up to three pairs of endings. The values are those of the pair with the highest work of separation less the cost of its two cuts, which is the potential's less what the bare slabs gain in DFT. Band edges are those of the unstrained bulk crystals in HSE06, plus any spin–orbit shift from r²SCAN in VASP, lined up by the atoms' potentials in each slab's middle, and followed to the interface along any field there.", "check_against_measurements": {"summary": "The valence offsets were compared with published measurements on 103 pairs, whatever face was measured, and the conduction offsets on 40, many of them derived from measured gaps. They were 0.91 and 0.93 eV off (root mean square). Half of the valence offsets were within 0.38 eV, but 19 missed by over 1 eV, and the worst by 3.9 eV. Sorted afterwards, those with a face that is said to be made neutral by a partly filled plane, or with a warning of a field, did no better than predicting no change, and those with a gap of over 6 eV were about 1.2 eV off. The work and the dipole are unchecked. About a fifth of the library was added after this comparison: most of its magnets, ordered alloys and semimetals, every crystal of over 24 atoms, and those with Pr, Nd or a noble gas.", "properties": {"valence offset": {"bar": "missed, with a mean error in a change of 0.92 eV, against a bar of 0.35 and 1.76 for predicting no change", "least_change_taken_as_resolved": "0.95 eV"}, "conduction offset": {"bar": "missed, with a mean error in a change of 0.70 eV, against a bar of 0.35 and 1.42 for predicting no change", "least_change_taken_as_resolved": "0.95 eV"}}}, "known_limit": "Our DFT code often warns that a k-mesh, which is shifted off Γ, lacks the crystal's symmetry. For 107 bulk crystals with that warning, the HSE06 gaps were within 0.1 eV of VASP's. Its effect on the slabs is untested.", "warnings": ["Only those faces of Y₂SiO₅ that have small cells were tried, so it may have one of lower energy.", "Nothing tests how far the two crystals would react in time, or whether this interface could be grown. Other faces, endings or oxygen contents can give very different values."], "substrate": {"formula": "Y2SiO5", "space_group": "C2/c", "lattice_lengths_A": [14.412, 6.704, 10.377], "face": "(10-1)", "cells_in_the_ending": 1, "outer_planes_before_relaxing": "O₄, Y₂ at 0.4 Å, Si₂O₂ at 1.0 Å, Y₂O₂ at 1.7 Å", "on_the_relaxed_bare_face": "each element's outermost atom lies at a depth of 0.0 Å for O, 0.7 Å for Y and 0.8 Å for Si", "hse06_gap_eV": 6.56, "r2scan_rvv10_gap_without_spin_orbit_coupling_eV": 5.42, "spin_orbit_coupling_included": true, "bare_ionisation_energy_eV": 8.19, "bare_electron_affinity_eV": 1.63}, "film": {"formula": "SrZn2P2", "space_group": "P-3m1", "lattice_lengths_A": [4.068, 4.068, 7.079], "face": "(0001)", "cells_in_the_ending": 1, "outer_planes_before_relaxing": "Zn, P at 0.7 Å, Sr at 2.6 Å", "on_the_relaxed_bare_face": "each element's outermost atom lies at a depth of 0.0 Å for Zn, 0.4 Å for P and 2.4 Å for Sr", "note": "The lattice lengths are the unstrained crystal's, and the bare levels the strained film's.", "hse06_gap_eV": 1.45, "r2scan_rvv10_gap_without_spin_orbit_coupling_eV": 1.05, "spin_orbit_coupling_included": true, "bare_ionisation_energy_eV": 4.9, "bare_electron_affinity_eV": 3.46}, "fit": "6 cells of SrZn₂P₂(0001) on 1 of Y₂SiO₅(10-1), with [1-100] along [010], in 83.7 Å² and 248 atoms; the film is strained by +2.3% and −4.9% in the plane and +0.9% along its normal", "values": {"valence_offset_eV": 3.6, "conduction_offset_eV": -1.51, "work_of_separation_J_per_m2": 0.75, "shortest_distance_across_A": 2.0, "interface_dipole_eV": 0.32, "alignment": "straddling (type I), with the lower conduction edge in SrZn₂P₂ and the higher valence edge in SrZn₂P₂"}, "standard_errors": {}, "definitions": {"valence_offset_eV": "The film's valence edge less the substrate's.", "conduction_offset_eV": "The film's conduction edge less the substrate's.", "work_of_separation_J_per_m2": "The energy to part the interface into two relaxed slabs, with the film still strained.", "shortest_distance_across_A": "The shortest distance between an atom of the substrate and one of the film.", "interface_dipole_eV": "How far joining raises the film's levels against the substrate's, from where a common vacuum level puts them."}, "search": ["the learned potential PET-MAD, with D3's dispersion, relaxed 32 placings of 2 pairs of endings, and has a work of separation of 0.85 J/m² for this one", "Y₂SiO₅ ends, before relaxing and in one cell of its face, in O₄, Y₂ at 0.4 Å, Si₂O₂ at 1.0 Å, Y₂O₂ at 1.7 Å", "SrZn₂P₂ ends, before relaxing and in one cell of its face, in Zn, P at 0.7 Å, Sr at 2.6 Å"], "other_endings": ["in the same DFT with Y₂SiO₅ ending in O₂, Y₂O₂ at 0.4 Å, Si₂O₂ at 1.2 Å, Y₂O₂ at 1.8 Å, which ranks 0.13 J/m² behind: valence offset +2.77 eV, conduction offset −2.34 eV, dipole +0.50 eV and work of separation 0.74 J/m², with a bare ionisation energy of 7.17 eV for Y₂SiO₅ and Zn–O nearest across (its joined cell's furthest atom, of O, moved 0.35 Å)"], "bonding": "shortest distance across 2.00 Å (Zn–O, the film's atom first); contacts within 1.17 times their covalent radii and 0.7 Å of both atoms' shortest: Zn–O 4.8 per nm² at 2.00–2.18 Å, Zn–Y 1.2 per nm² at 2.98 Å, P–Y 3.6 per nm² at 3.12–3.32 Å", "structure": {"cell_A": [[6.704, 0.0, 0.0], [0.0, 12.488, 0.0], [0.0, 0.0, 61.44]], "symbols": "O O O O Y Y O O Si Si Y Y O O O O O O O O Y Y Si Si O O Y Y O O O O O O O O Y Y O O Si Si Y Y O O O O O O O O Y Y Si Si O O Y Y O O O O O O O O Y Y O O Si Si Y Y O O O O O O O O Y Y Si Si O O Y Y O O O O O O O O Y Y O O Si Si Y Y O O O O O O O O Y Y Si Si O O Y Y O O O O Zn P Sr P Zn Zn P Sr P Zn Zn P Sr P Zn Zn P Sr P Zn Zn P Sr P Zn Zn P Sr P Zn Zn P Sr P Zn Zn P Sr P Zn Zn P Sr P Zn Zn P Sr P Zn Zn P Sr P Zn Zn P Sr P Zn Zn P Sr P Zn Zn P Sr P Zn Zn P Sr P Zn Zn P Sr P Zn Zn P Sr P Zn Zn P Sr P Zn Zn P Sr P Zn Zn P Sr P Zn Zn P Sr P Zn Zn P Sr P Zn Zn P Sr P Zn Zn P Sr P Zn", "substrate_atoms": 128, "positions_from_the_learned_potential_A": [[1.58, 6.9, 6.98], [1.78, 0.65, 6.97], [0.39, 9.42, 6.81], [2.98, 3.18, 6.84], [1.71, 4.81, 7.54], [1.65, 11.05, 7.53], [3.74, 10.59, 7.77], [6.33, 4.35, 7.77], [0.77, 8.1, 7.68], [2.59, 1.86, 7.69], [5.97, 2.32, 8.48], [4.08, 8.55, 8.48], [1.82, 8.75, 8.8], [1.52, 2.51, 8.8], [3.91, 1.32, 8.52], [6.14, 7.56, 8.5], [6.33, 0.09, 9.17], [3.73, 6.33, 9.17], [1.38, 5.3, 9.75], [1.97, 11.54, 9.75], [4.23, 11.78, 9.58], [5.83, 5.54, 9.57], [2.75, 5.92, 10.41], [0.6, 12.17, 10.41], [5.97, 3.35, 10.36], [4.09, 9.59, 10.36], [1.71, 9.34, 10.94], [1.65, 3.1, 10.94], [3.37, 4.61, 11.14], [6.68, 10.86, 11.14], [2.44, 7.16, 11.38], [0.92, 0.92, 11.38], [4.31, 12.09, 11.9], [5.74, 5.85, 11.89], [3.34, 2.12, 12.18], [0.01, 8.36, 12.18], [4.99, 9.9, 12.37], [5.06, 3.65, 12.37], [0.65, 3.32, 12.85], [2.7, 9.57, 12.85], [3.96, 0.81, 12.92], [6.09, 7.05, 12.92], [2.5, 7.41, 13.59], [0.85, 1.17, 13.59], [5.29, 1.43, 13.67], [4.77, 7.67, 13.67], [0.44, 6.56, 14.07], [2.91, 0.32, 14.07], [2.91, 5.28, 14.27], [0.44, 11.52, 14.27], [4.77, 10.41, 14.67], [5.29, 4.16, 14.67], [0.85, 4.43, 14.74], [2.5, 10.67, 14.74], [6.09, 11.03, 15.42], [3.96, 4.79, 15.42], [2.7, 8.52, 15.49], [0.65, 2.27, 15.49], [5.06, 1.94, 15.97], [4.99, 8.19, 15.97], [0.01, 9.72, 16.16], [3.34, 3.47, 16.16], [5.72, 12.25, 16.41], [4.33, 6.0, 16.41], [0.98, 4.72, 17.0], [2.37, 10.96, 17.0], [6.7, 7.25, 17.25], [3.36, 1.0, 17.25], [1.64, 2.53, 17.44], [1.71, 8.78, 17.44], [4.0, 8.45, 17.92], [6.06, 2.2, 17.92], [0.61, 5.93, 17.99], [2.74, 12.18, 17.99], [5.86, 0.05, 18.66], [4.2, 6.29, 18.66], [1.94, 6.56, 18.73], [1.41, 0.31, 18.73], [3.79, 11.69, 19.14], [6.27, 5.44, 19.14], [6.27, 10.4, 19.34], [3.79, 4.16, 19.34], [1.41, 3.05, 19.74], [1.94, 9.29, 19.74], [4.2, 9.55, 19.81], [5.86, 3.31, 19.81], [2.74, 3.67, 20.48], [0.61, 9.91, 20.48], [6.06, 1.16, 20.55], [4.0, 7.4, 20.55], [1.71, 7.07, 21.03], [1.64, 0.82, 21.03], [3.37, 2.35, 21.21], [6.69, 8.59, 21.21], [2.39, 4.89, 21.47], [0.95, 11.12, 21.5], [4.34, 9.83, 22.06], [5.78, 3.56, 22.06], [3.31, 12.35, 22.29], [0.11, 6.09, 22.42], [4.99, 7.61, 22.45], [5.05, 1.39, 22.48], [0.71, 1.09, 23.11], [2.62, 7.41, 23.0], [3.92, 11.04, 23.04], [6.11, 4.76, 23.07], [2.42, 5.19, 23.73], [0.81, 11.41, 23.76], [5.23, 11.72, 23.78], [4.73, 5.45, 23.66], [0.37, 4.26, 24.31], [2.86, 10.55, 24.18], [2.9, 3.06, 24.28], [0.37, 9.4, 24.55], [4.74, 8.11, 24.64], [5.29, 1.87, 24.73], [0.9, 2.08, 25.01], [2.45, 8.36, 24.93], [5.85, 8.94, 25.5], [4.03, 2.71, 25.39], [2.85, 6.31, 25.55], [0.43, 12.42, 25.8], [4.95, 12.31, 26.02], [4.96, 6.03, 25.87], [6.52, 7.73, 26.37], [3.27, 1.52, 26.24], [4.98, 10.1, 26.22], [4.61, 3.95, 26.19], [6.35, 1.6, 54.63], [0.72, 12.0, 54.26], [5.18, 12.0, 52.17], [6.26, 1.6, 50.22], [0.62, 12.0, 49.54], [6.29, 1.6, 47.71], [0.67, 12.01, 47.02], [5.13, 12.0, 45.05], [6.24, 1.6, 43.08], [0.62, 12.0, 42.4], [6.29, 1.6, 40.56], [0.67, 12.01, 39.88], [5.13, 12.0, 37.91], [6.24, 1.6, 35.94], [0.62, 12.0, 35.25], [6.29, 1.6, 33.42], [0.66, 12.0, 32.75], [5.12, 12.04, 30.7], [6.15, 1.59, 28.5], [0.74, 12.01, 27.87], [6.35, 5.76, 54.63], [0.72, 3.68, 54.26], [5.18, 3.68, 52.17], [6.26, 5.76, 50.22], [0.62, 3.68, 49.54], [6.29, 5.76, 47.71], [0.67, 3.68, 47.02], [5.13, 3.68, 45.05], [6.24, 5.76, 43.08], [0.62, 3.68, 42.4], [6.29, 5.76, 40.56], [0.67, 3.68, 39.88], [5.13, 3.68, 37.91], [6.24, 5.76, 35.94], [0.62, 3.68, 35.25], [6.29, 5.76, 33.42], [0.65, 3.67, 32.74], [5.04, 3.63, 30.8], [6.1, 5.74, 28.8], [0.46, 3.7, 28.36], [3.0, 3.68, 54.63], [4.07, 1.6, 54.26], [1.83, 1.6, 52.17], [2.91, 3.68, 50.22], [3.98, 1.6, 49.54], [2.94, 3.68, 47.71], [4.02, 1.6, 47.02], [1.78, 1.6, 45.05], [2.89, 3.68, 43.08], [3.98, 1.6, 42.4], [2.94, 3.68, 40.56], [4.02, 1.6, 39.88], [1.78, 1.6, 37.91], [2.89, 3.68, 35.94], [3.98, 1.6, 35.25], [2.94, 3.68, 33.42], [4.0, 1.59, 32.73], [1.69, 1.51, 30.74], [2.69, 3.68, 28.95], [3.76, 1.69, 28.24], [6.35, 9.92, 54.63], [0.72, 7.84, 54.26], [5.18, 7.84, 52.17], [6.26, 9.92, 50.22], [0.62, 7.84, 49.54], [6.29, 9.92, 47.71], [0.67, 7.84, 47.02], [5.13, 7.84, 45.05], [6.24, 9.92, 43.08], [0.62, 7.84, 42.4], [6.29, 9.92, 40.56], [0.67, 7.84, 39.88], [5.13, 7.84, 37.91], [6.24, 9.92, 35.94], [0.62, 7.84, 35.25], [6.29, 9.92, 33.42], [0.66, 7.86, 32.75], [5.09, 7.9, 30.76], [6.31, 10.0, 28.97], [0.52, 7.89, 28.22], [3.0, 7.84, 54.63], [4.07, 5.76, 54.26], [1.83, 5.76, 52.17], [2.91, 7.84, 50.22], [3.98, 5.76, 49.54], [2.94, 7.84, 47.71], [4.02, 5.76, 47.02], [1.78, 5.76, 45.05], [2.89, 7.84, 43.08], [3.98, 5.76, 42.4], [2.94, 7.84, 40.56], [4.02, 5.76, 39.88], [1.78, 5.76, 37.91], [2.89, 7.84, 35.94], [3.98, 5.76, 35.25], [2.94, 7.84, 33.42], [4.01, 5.76, 32.73], [1.65, 5.8, 30.84], [2.86, 7.85, 28.6], [3.77, 5.69, 28.6], [3.0, 12.0, 54.63], [4.07, 9.92, 54.26], [1.83, 9.92, 52.17], [2.91, 12.0, 50.22], [3.98, 9.92, 49.54], [2.94, 12.01, 47.71], [4.02, 9.92, 47.02], [1.78, 9.92, 45.05], [2.89, 12.0, 43.08], [3.98, 9.92, 42.4], [2.94, 12.01, 40.56], [4.02, 9.92, 39.88], [1.78, 9.92, 37.91], [2.89, 12.0, 35.94], [3.98, 9.92, 35.25], [2.94, 12.01, 33.42], [4.02, 9.94, 32.75], [1.83, 9.93, 30.75], [2.93, 11.94, 28.66], [4.12, 9.86, 28.17]], "relaxed_positions_A": [[1.58, 6.9, 6.98], [1.78, 0.65, 6.97], [0.39, 9.42, 6.81], [2.98, 3.18, 6.84], [1.71, 4.81, 7.54], [1.65, 11.05, 7.53], [3.74, 10.59, 7.77], [6.33, 4.35, 7.77], [0.77, 8.1, 7.68], [2.59, 1.86, 7.69], [5.97, 2.32, 8.48], [4.08, 8.55, 8.48], [1.82, 8.75, 8.8], [1.52, 2.51, 8.8], [3.91, 1.32, 8.52], [6.14, 7.56, 8.5], [6.33, 0.09, 9.17], [3.73, 6.33, 9.17], [1.38, 5.3, 9.75], [1.97, 11.54, 9.75], [4.23, 11.78, 9.58], [5.83, 5.54, 9.57], [2.75, 5.92, 10.41], [0.6, 12.17, 10.41], [5.97, 3.35, 10.36], [4.09, 9.59, 10.36], [1.71, 9.34, 10.94], [1.65, 3.1, 10.94], [3.37, 4.61, 11.14], [6.68, 10.86, 11.14], [2.44, 7.16, 11.38], [0.92, 0.92, 11.38], [4.31, 12.09, 11.9], [5.74, 5.85, 11.89], [3.34, 2.12, 12.18], [0.01, 8.36, 12.18], [4.99, 9.9, 12.37], [5.06, 3.65, 12.37], [0.65, 3.32, 12.85], [2.7, 9.57, 12.85], [3.96, 0.81, 12.92], [6.09, 7.05, 12.92], [2.5, 7.41, 13.59], [0.85, 1.17, 13.59], [5.29, 1.43, 13.67], [4.77, 7.67, 13.67], [0.44, 6.56, 14.07], [2.91, 0.32, 14.07], [2.91, 5.28, 14.27], [0.44, 11.52, 14.27], [4.77, 10.41, 14.67], [5.29, 4.16, 14.67], [0.85, 4.43, 14.74], [2.5, 10.67, 14.74], [6.09, 11.03, 15.42], [3.96, 4.79, 15.42], [2.7, 8.52, 15.49], [0.65, 2.27, 15.49], [5.06, 1.94, 15.97], [4.99, 8.19, 15.97], [0.01, 9.72, 16.16], [3.34, 3.47, 16.16], [5.72, 12.25, 16.41], [4.33, 6.0, 16.41], [0.98, 4.72, 17.0], [2.37, 10.96, 17.0], [6.7, 7.25, 17.25], [3.36, 1.0, 17.25], [1.64, 2.53, 17.44], [1.71, 8.78, 17.44], [4.0, 8.45, 17.92], [6.06, 2.2, 17.92], [0.61, 5.93, 17.99], [2.74, 12.18, 17.99], [5.86, 0.05, 18.66], [4.2, 6.29, 18.66], [1.94, 6.56, 18.73], [1.41, 0.31, 18.73], [3.79, 11.69, 19.14], [6.27, 5.44, 19.14], [6.27, 10.4, 19.34], [3.79, 4.16, 19.34], [1.41, 3.05, 19.74], [1.94, 9.29, 19.74], [4.2, 9.55, 19.81], [5.86, 3.31, 19.81], [2.74, 3.67, 20.48], [0.61, 9.91, 20.48], [6.06, 1.16, 20.55], [4.0, 7.4, 20.55], [1.71, 7.07, 21.03], [1.64, 0.82, 21.03], [3.37, 2.35, 21.2], [6.69, 8.59, 21.21], [2.39, 4.89, 21.47], [0.95, 11.13, 21.49], [4.33, 9.84, 22.06], [5.79, 3.57, 22.05], [3.31, 12.36, 22.29], [0.11, 6.1, 22.39], [4.99, 7.63, 22.46], [5.05, 1.4, 22.49], [0.71, 1.1, 23.08], [2.62, 7.4, 23.0], [3.92, 11.04, 23.05], [6.12, 4.78, 23.06], [2.44, 5.2, 23.73], [0.82, 11.43, 23.76], [5.23, 11.73, 23.77], [4.75, 5.46, 23.64], [0.38, 4.28, 24.29], [2.86, 10.55, 24.18], [2.93, 3.06, 24.25], [0.35, 9.4, 24.48], [4.72, 8.11, 24.65], [5.31, 1.88, 24.73], [0.93, 2.08, 25.0], [2.42, 8.35, 24.94], [5.86, 8.95, 25.48], [4.05, 2.71, 25.38], [2.86, 6.31, 25.54], [0.45, 12.44, 25.76], [4.96, 12.32, 26.02], [4.99, 6.03, 25.86], [6.58, 7.74, 26.32], [3.28, 1.52, 26.22], [5.02, 10.12, 26.21], [4.6, 3.96, 26.18], [6.35, 1.6, 54.63], [0.72, 12.0, 54.27], [5.18, 12.0, 52.18], [6.26, 1.6, 50.23], [0.62, 12.0, 49.55], [6.29, 1.6, 47.72], [0.67, 12.01, 47.03], [5.13, 12.0, 45.06], [6.24, 1.6, 43.09], [0.62, 12.0, 42.4], [6.29, 1.6, 40.57], [0.67, 12.01, 39.89], [5.13, 12.0, 37.92], [6.24, 1.6, 35.94], [0.62, 12.0, 35.26], [6.29, 1.6, 33.43], [0.66, 12.0, 32.75], [5.13, 12.02, 30.71], [6.16, 1.59, 28.47], [0.75, 12.01, 27.88], [6.35, 5.76, 54.63], [0.72, 3.68, 54.27], [5.18, 3.68, 52.18], [6.26, 5.76, 50.23], [0.62, 3.68, 49.55], [6.29, 5.76, 47.72], [0.67, 3.68, 47.03], [5.13, 3.68, 45.06], [6.24, 5.76, 43.09], [0.62, 3.68, 42.4], [6.29, 5.76, 40.57], [0.67, 3.68, 39.89], [5.13, 3.68, 37.92], [6.24, 5.76, 35.94], [0.62, 3.68, 35.26], [6.29, 5.76, 33.43], [0.65, 3.67, 32.75], [5.05, 3.64, 30.82], [6.1, 5.74, 28.76], [0.46, 3.7, 28.36], [3.0, 3.68, 54.63], [4.07, 1.6, 54.27], [1.83, 1.6, 52.18], [2.9, 3.68, 50.23], [3.97, 1.6, 49.55], [2.94, 3.68, 47.72], [4.02, 1.6, 47.03], [1.78, 1.6, 45.06], [2.89, 3.68, 43.09], [3.97, 1.6, 42.4], [2.94, 3.68, 40.57], [4.02, 1.6, 39.89], [1.78, 1.6, 37.92], [2.89, 3.68, 35.94], [3.97, 1.6, 35.26], [2.94, 3.68, 33.43], [4.0, 1.59, 32.73], [1.7, 1.51, 30.75], [2.69, 3.68, 28.94], [3.78, 1.7, 28.23], [6.35, 9.92, 54.63], [0.72, 7.84, 54.27], [5.18, 7.84, 52.18], [6.26, 9.92, 50.23], [0.62, 7.84, 49.55], [6.29, 9.92, 47.72], [0.67, 7.84, 47.03], [5.13, 7.84, 45.06], [6.24, 9.92, 43.09], [0.62, 7.84, 42.4], [6.29, 9.92, 40.57], [0.67, 7.84, 39.89], [5.13, 7.84, 37.92], [6.24, 9.92, 35.94], [0.62, 7.84, 35.26], [6.29, 9.92, 33.43], [0.66, 7.86, 32.75], [5.1, 7.91, 30.77], [6.34, 10.0, 28.93], [0.53, 7.87, 28.21], [3.0, 7.84, 54.63], [4.07, 5.76, 54.27], [1.83, 5.76, 52.18], [2.9, 7.84, 50.23], [3.97, 5.76, 49.55], [2.94, 7.84, 47.72], [4.02, 5.76, 47.03], [1.78, 5.76, 45.06], [2.89, 7.84, 43.09], [3.97, 5.76, 42.4], [2.94, 7.84, 40.57], [4.02, 5.76, 39.89], [1.78, 5.76, 37.92], [2.89, 7.84, 35.94], [3.97, 5.76, 35.26], [2.94, 7.84, 33.43], [4.01, 5.77, 32.73], [1.65, 5.8, 30.84], [2.87, 7.86, 28.57], [3.76, 5.7, 28.56], [3.0, 12.0, 54.63], [4.07, 9.92, 54.27], [1.83, 9.92, 52.18], [2.9, 12.0, 50.23], [3.97, 9.92, 49.55], [2.94, 12.01, 47.72], [4.02, 9.92, 47.03], [1.78, 9.92, 45.06], [2.89, 12.0, 43.09], [3.97, 9.92, 42.4], [2.94, 12.01, 40.57], [4.02, 9.92, 39.89], [1.78, 9.92, 37.92], [2.89, 12.0, 35.94], [3.97, 9.92, 35.26], [2.94, 12.01, 33.43], [4.03, 9.94, 32.76], [1.84, 9.93, 30.76], [2.95, 11.94, 28.64], [4.15, 9.87, 28.16]], "largest_force_eV_per_A": 0.055}, "run_times": ["structure search with the learned potential PET-MAD and D3 (248 atoms): 1,068 s on 16 vCPUs (AMD EPYC).", "r²SCAN+rVV10 potentials and edges of a bulk crystal in our DFT code, 2 runs (5 to 32 atoms): 5 to 22 s each on 16 vCPUs (AMD EPYC, Intel Xeon).", "HSE06 band edges of a bulk crystal in our DFT code (32 atoms): 7 s on 60 vCPUs (AMD EPYC).", "HSE06 band edges of a bulk crystal in our DFT code (5 atoms): 10 s on 16 vCPUs (Intel Xeon).", "r²SCAN+rVV10 relaxation of a slab in our DFT code, 5 runs (120 to 248 atoms): 157 to 1,694 s each on 16 vCPUs (AMD EPYC, Intel Xeon).", "r²SCAN+rVV10 single point of a slab in our DFT code, 5 runs (120 to 248 atoms): 60 to 432 s each on 16 vCPUs (AMD EPYC, Intel Xeon)."]}